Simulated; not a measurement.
{"property": "segregation of a dopant, solute or vacancy to a planar fault", "host": "Al3Sc", "host_structure": "L1₂", "fault": "antiphase boundary on (1 1 1), with a shift of 1/2[1 -1 0]", "guest": "Pd on a site of Sc", "series": ["Guests on sites of Sc at the antiphase boundary on (1 1 1), with a shift of 1/2[1 -1 0] in L1₂ Al3Sc"], "definition": "A segregation energy is that of the cell with the guest at a site, less that with it at the reference, 10.6 Å from the fault's middle. A negative one means that the fault binds the guest.", "method": "r²SCAN in VASP 6.6.1, with plane waves and PAW, in a fixed periodic cell of 120 sites, in which the faults lie 24 Å apart and the guest 10.0 Å from its images. The learned potential PET-MAD, which knows no charge, relaxed 15 starts, with the guest or its neighbours pushed off each site. r²SCAN relaxed every atom, from each ideal site and from a form off it, with no shake to break a start's symmetry. It took the PAW files Sc_sv, Al and Pd, and our own optimiser moved the atoms. Any Bader charges are critic2's, on VASP's grid, and any moments are within the PAW spheres. The plane waves had a cutoff of 350 eV, with Gaussian smearing of 0.2 eV, and energies are taken to zero width. It was relaxed on 3×3×1 k-points, and its energy is on 7×7×2. Each final structure was run with and without spin, on the coarser mesh, and the lower state kept. PBEsol and RPBE repeated the main sites as single points on r²SCAN's structures, at 350 and 350 eV. The structures were scaled by 0.997 for PBEsol and 1.012 for RPBE, which brings the pure host to that functional's own volume. There is no spin–orbit coupling, and no vibration or temperature. Neighbours are listed out to 3.52 Å, or to 1.22 times the nearest one's distance if that is more. The clean fault's and the perfect crystal's values are from smaller cells, with their own meshes and cutoffs.", "known_errors": "These segregation energies haven't been checked against measurements. Wider or longer cells, or denser k-meshes, moved the energies of ten substitutional solutes in nonmagnetic elemental metals by 0.005 eV (5%) on average, and at most by 0.02. Larger cells weren't tried in compounds. A search with three times the starts and no symmetry changed one of 13 cases drawn at random, none of them an interstitial, by over 0.01 eV. That was Ni in TiN, by 0.06, which can leave its site in several directions. A metal's expansion is an estimate, corrected by the finer mesh's stress and a guessed stiffness, and can differ by 0.05 Å from its relaxed structure's. Any checks and tests that are quoted were made in another program, our DFT code, on like cells. On six nonmagnetic solutes in metals, the two programs' segregation energies differed on average by 0.005 eV (6%) in r²SCAN, and 0.006 (9%) in PBEsol and RPBE.", "doubts": ["Some of these results are doubtful; see the notes after them."], "segregation_energy_on_the_site_nearest_the_fault's_middle_eV": {"r2SCAN": -0.72, "PBEsol": -0.66, "RPBE": -0.559}, "agreement": "The methods agree on the sign. They span 0.161, or 25% of their mean size.", "sites": [{"height_ang": -1.25, "segregation_energy_eV": {"r2SCAN": -0.72, "PBEsol": -0.66, "RPBE": -0.559}, "r2SCAN": {"without_the_guest": {"neighbours_ang": "1 Al at 2.818, 2 Al at 2.831, 4 Al at 2.893, 2 Al at 2.900, 2 Al at 3.034, 1 Sc at 3.127"}, "neighbours_ang": "1 Al at 2.588, 1 Al at 2.609, 1 Al at 2.618, 1 Al at 2.664, 1 Al at 2.825, 1 Al at 2.897, 2 Al at 2.913, 1 Al at 3.052, 1 Al at 3.169, 1 Al at 3.177, 1 Sc at 3.231", "move_off_the_site_ang": 0.35, "bader_charge_e": -2.0, "segregation_on_the_coarser_mesh_eV": -0.765}}, {"height_ang": -3.52, "segregation_energy_eV": {"r2SCAN": -0.107, "PBEsol": -0.132, "RPBE": -0.113}, "r2SCAN": {"without_the_guest": {"neighbours_ang": "6 Al at 2.889, 3 Al at 2.907, 1 Al at 2.929, 2 Al at 2.984"}, "neighbours_ang": "2 Al at 2.527, 2 Al at 2.591, 1 Al at 2.772, 2 Al at 2.867, 1 Al at 2.979, 2 Al at 3.185, 2 Al at 3.411", "move_off_the_site_ang": 0.56, "bader_charge_e": -2.1, "segregation_on_the_coarser_mesh_eV": -0.116}}, {"height_ang": -5.89, "segregation_energy_eV": {"r2SCAN": 0.08}, "r2SCAN": {"without_the_guest": {"neighbours_ang": "1 Al at 2.879, 8 Al at 2.889, 3 Al at 2.902"}, "neighbours_ang": "1 Al at 2.480, 1 Al at 2.517, 1 Al at 2.524, 1 Al at 2.565, 1 Al at 2.799, 1 Al at 2.822, 2 Al at 2.934, 1 Al at 3.259, 1 Al at 3.319, 1 Al at 3.335, 1 Al at 3.395, 1 Sc at 3.483", "move_off_the_site_ang": 0.65, "bader_charge_e": -2.3, "segregation_on_the_coarser_mesh_eV": 0.074}}, {"height_ang": -8.27, "segregation_energy_eV": {"r2SCAN": -0.08}, "r2SCAN": {"without_the_guest": {"neighbours_ang": "3 Al at 2.883, 6 Al at 2.889, 3 Al at 2.899"}, "neighbours_ang": "2 Al at 2.527, 2 Al at 2.575, 1 Al at 2.800, 2 Al at 2.865, 1 Al at 2.935, 2 Al at 3.223, 2 Al at 3.287", "move_off_the_site_ang": 0.57, "bader_charge_e": -2.1, "segregation_on_the_coarser_mesh_eV": -0.079}}, {"height_ang": -10.63, "role": "the reference", "stands_at_eV": 0.0, "r2SCAN": {"without_the_guest": {"neighbours_ang": "10 Al at 2.890, 2 Al at 2.895"}, "neighbours_ang": "2 Al at 2.521, 2 Al at 2.542, 1 Al at 2.839, 1 Al at 2.868, 1 Al at 2.878, 1 Al at 2.903, 2 Al at 3.277, 1 Al at 3.317, 1 Al at 3.323, 1 Sc at 3.498", "move_off_the_site_ang": 0.62, "bader_charge_e": -2.2}}], "change_in_the_fault's_energy_for_each_percent_of_those_sites_mJ_per_m2": {"about": "It's an estimate for dilute guests spread at random, with no segregation. One part sums the energies on the 6 atomic planes of Sc nearest the fault, and is uncertain by about 2.7, from the reference alone. The other is from the fault's own stress, as each per cent changes the lattice by −0.012%, taken as alike along all axes.", "r2SCAN": -8.3, "its_parts": {"from_the_sites": -8.3, "from_the_lattice": 0.0}}, "relaxation_volume_at_the_reference_from_the_cell's_pressure_r2SCAN_ang3": -2.4, "clean_fault_r2SCAN": {"energy_mJ_per_m2": 604, "expansion_along_the_normal_ang": 0.19, "volume_for_each_site_ang3": 17.21}, "perfect_crystal_r2SCAN": {"space_group": "Pm-3m (221)", "unstrained_cell_to_which_the_indices_refer": {"a_ang": 4.086, "b_ang": 4.086, "c_ang": 4.086, "alpha": 90.0, "beta": 90.0, "gamma": 90.0}, "bulk_modulus_at_fixed_shape_and_sites_GPa": 94}, "structures_r2SCAN": {"about": "The atoms are those nearest the guest, in Å from it, with z along the fault's normal.", "cell_ang": [[8.668, -5.004, 0.0], [0.0, 10.009, 0.0], [-1.323, -0.764, 23.809]], "at_a_height_of_-1.25_ang": ["Pd 0.000 0.000 0.000", "Al 1.099 0.951 -2.142", "Al 2.591 0.127 0.280", "Al 1.100 -2.361 0.266", "Al -0.359 -1.544 -2.141", "Al 1.110 2.584 0.267", "Al -1.764 0.914 -2.109", "Al -1.735 -2.324 0.257", "Al 1.206 -0.657 2.569", "Al -1.710 2.516 0.243", "Al -3.158 0.112 0.244", "Al -0.229 1.835 2.583", "Sc -1.644 -0.639 2.707", "Sc 2.573 -1.586 -2.186", "Al -0.225 -3.178 2.623", "Sc -0.352 3.481 -2.189", "Al 2.660 1.838 2.603", "Sc -3.277 -1.588 -2.201", "Al -3.121 1.858 2.585", "Al 3.966 0.926 -2.172", "Al 4.020 -2.383 0.267", "Al 1.091 -0.729 -4.527", "Al 1.083 -4.042 -2.178", "Al 2.521 3.420 -2.175", "Al 4.003 2.612 0.221", "Al 2.649 -3.183 2.552", "Al -0.351 1.765 -4.527", "Al -1.779 -0.722 -4.523", "Sc 4.082 -0.658 2.763", "Al -3.116 -3.153 2.562"], "at_the_reference": ["Pd 0.000 0.000 0.000", "Al -1.471 0.358 -2.013", "Al 1.478 0.357 -2.012", "Al -1.462 2.039 0.398", "Al 1.471 2.037 0.398", "Al 0.004 -2.107 -1.903", "Al -2.798 -0.490 0.393", "Al 2.809 -0.491 0.393", "Al 0.006 1.111 2.682", "Al -1.396 -2.937 0.402", "Al 1.406 -2.935 0.401", "Al -1.398 -1.322 2.701", "Al 1.408 -1.321 2.705", "Sc 0.005 2.887 -1.975", "Sc -2.910 -2.166 -1.978", "Sc 2.918 -2.165 -1.977", "Sc -2.917 1.188 2.746", "Sc 2.925 1.188 2.746", "Al 0.006 1.203 -4.339", "Al -2.879 2.859 -1.975", "Al 2.889 2.859 -1.975", "Al 0.005 4.520 0.393", "Al -1.442 -1.312 -4.325", "Sc 0.003 -3.869 2.751", "Al 1.453 -1.311 -4.328", "Al 4.327 0.350 -1.967", "Al -4.330 2.014 0.385", "Al 1.452 3.660 2.743", "Al -1.445 3.661 2.747", "Al 1.444 -4.633 -1.964"]}, "notes_on_the_results": {"doubts": ["The two farthest sites differ by 0.080 eV, or 11% of the largest energy near the fault, so the reference is that uncertain.", "The guest lies 0.62 Å off its site at the reference, and not every direction was tried at each site. "]}, "run_times": ["r²SCAN relaxation of the perfect crystal, in VASP (4 atoms): 449 s on 16 vCPUs (AMD EPYC).", "a search of a boundary's structures on the learned potential PET-MAD (40 atoms): 44 s on 16 vCPUs (AMD EPYC).", "r²SCAN relaxation of a fault, with single points of it and of the perfect crystal, in VASP (40 atoms): 6,712 s on 32 vCPUs (AMD EPYC).", "a search of a guest's sites and forms on the learned potential PET-MAD (120 atoms): 54 s on 16 vCPUs (AMD EPYC).", "r²SCAN runs of the wide cell without a guest, in VASP, 2 runs (120 atoms): 4,381 to 8,049 s each on 32 vCPUs (AMD EPYC).", "r²SCAN relaxation and single point of a guest at one site, in VASP, 10 runs (120 atoms): 5,693 to 11,399 s each on 32 vCPUs (AMD EPYC, Intel Xeon).", "PBEsol search for the perfect crystal's volume, in VASP (4 atoms): 79 s on 16 vCPUs (AMD EPYC).", "PBEsol single points on r²SCAN's structures, in VASP, 3 runs (120 atoms): 2,475 to 5,479 s each on 32 vCPUs (AMD EPYC).", "RPBE search for the perfect crystal's volume, in VASP (4 atoms): 104 s on 16 vCPUs (AMD EPYC).", "RPBE single points on r²SCAN's structures, in VASP, 3 runs (120 atoms): 2,560 to 5,023 s each on 32 vCPUs (AMD EPYC)."]}